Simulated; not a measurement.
{"material": "P6₃/mmc Ti₂AlN(0001) on C2/c LiTa₃O₈(110)", "family": "metals on semiconductors and insulators", "design": {"substrate": "LiTa3O8", "film": "Ti2AlN", "fit": 1}, "method": "One abrupt interface between two stoichiometric slabs in vacuum, at 0 K, with the film strained to the substrate. Indices are on the axes of each space group's standard setting. Each crystal was relaxed beforehand in r²SCAN+rVV10 in VASP. The learned potential PET-MAD ranked its faces and endings, and with D3 chose the arrangement, and but for magnetic metals and some other magnets set the film's thinning and inner displacements and each slab's far face, which DFT holds as they are. r²SCAN+rVV10 in our DFT code (PAW, 480 eV, dipole correction) relaxed up to 6 Å on each side of the interface, and the same atoms of each slab alone, for up to three pairs of endings. The values are those of the pair with the highest work of separation less the cost of its two cuts, which is the potential's less what the bare slabs gain in DFT. Band edges are those of the unstrained bulk crystals in HSE06, plus any spin–orbit shift from r²SCAN in VASP, lined up by the atoms' potentials in each slab's middle, and followed to the interface along any field there.", "check_against_measurements": {"summary": "The barriers were compared with published measurements on 249 pairs, whatever face was measured and with a pair's two barriers related by its measured gap, and were 0.45 eV off for electrons and 0.53 for holes (root mean square), with the largest misses on wide gaps. Their differences between two substrates under one metal beat predicting none, though for electrons only narrowly without the gaps of over 5 eV, but those between two metals on one substrate didn't: they were 0.44 eV off against 0.38, though 70% of those measured at 0.2 eV or more had the right sign. The works were compared with those of 62 pairs, mostly from liquid drops on ceramics or glass and then raised by 28% (the median by which the solid metals' calculated surface energies exceed their liquids' measured surface tensions), and were 0.76 J/m² too high on average, most of all on nitrides, SiC and diamond, and their differences were worse than predicting none (1.04 against 0.54 J/m²). The dipole is unchecked. Where two metals' barriers were calculated to differ by 0.65 eV or more, the measured difference was typically a third of that, so a ranking of metals is the calculation's, and may not hold in real contacts. The 25 electron barriers that were calculated at 0.6 eV or less, with 1.5 eV or more for holes, were 0.5 eV too low on average. About a fifth of the library was added after this comparison: most of its magnets, ordered alloys and semimetals, every crystal of over 24 atoms, and those with Pr, Nd or a noble gas. Eleven electron barriers with those metals, seven of them Cr's, were then 0.77 eV off, or 0.43 without Cr on BN, which was 2.2 eV too low. Three more were stopped unfinished.", "properties": {"electron barrier": {"bar": "missed, with an error in a change of substrate of 0.63 eV, against a bar of 0.40 and 1.31 for predicting no change", "least_change_taken_as_resolved": "0.65 eV"}, "hole barrier": {"bar": "missed, with an error in a change of substrate of 0.80 eV, against a bar of 0.40 and 1.71 for predicting no change", "least_change_taken_as_resolved": "0.8 eV"}}, "failed": {"a barrier's change between two metals on one substrate": "an error of 0.44 eV, against a bar of 0.40 and 0.38 for predicting no change", "work of separation": "an error in a change of 1.04 J/m², against a bar of 0.45 and 0.54 for predicting no change"}}, "known_limit": "Against measurements of liquid metals on crystals with a gap, this method's works of separation did worse than predicting no change. They are those of ideal, clean faces, and can be many times the measured ones, above all on diamond, SiC and nitrides.", "warnings": ["Nothing tests how far the two crystals would react in time, or whether this interface could be grown. Other faces, endings or oxygen contents can give very different values."], "caution": "Some of these results are doubtful; see the notes after them.", "substrate": {"formula": "LiTa3O8", "space_group": "C2/c", "lattice_lengths_A": [9.385, 11.5, 5.027], "face": "(110)", "cells_in_the_ending": 1, "outer_planes_before_relaxing": "O, O at 1.3 Å, LiTaO at 1.8 Å, O at 2.1 Å (the cut goes through a plane of O₂, and leaves it partly filled, with O)", "on_the_relaxed_bare_face": "each element's outermost atom lies at a depth of 0.0 Å for O, 1.6 Å for Ta and 2.2 Å for Li", "hse06_gap_eV": 4.91, "r2scan_rvv10_gap_without_spin_orbit_coupling_eV": 3.9, "spin_orbit_coupling_included": true, "bare_ionisation_energy_eV": 9.98, "bare_electron_affinity_eV": 5.07}, "film": {"formula": "Ti2AlN", "space_group": "P6_3/mmc", "lattice_lengths_A": [2.975, 2.975, 13.605], "face": "(0001)", "cells_in_the_ending": 1, "outer_planes_before_relaxing": "Ti, N at 1.2 Å, Ti at 2.3 Å", "on_the_relaxed_bare_face": "each element's outermost atom lies at a depth of 0.0 Å for Ti, 1.1 Å for N and 4.6 Å for Al", "note": "The lattice lengths are the unstrained crystal's, and the bare levels the strained film's.", "bare_work_function_eV": 4.88}, "fit": "10 cells of Ti₂AlN(0001) on 2 of LiTa₃O₈(110), with [1-100] along [001], in 74.6 Å² and 224 atoms; the film is strained by −0.1% and −2.5% in the plane and +0.9% along its normal", "values": {"electron_barrier_eV": 0.41, "hole_barrier_eV": 4.5, "work_of_separation_J_per_m2": 2.66, "shortest_distance_across_A": 1.9, "interface_dipole_eV": -0.6}, "standard_errors": {}, "definitions": {"electron_barrier_eV": "The substrate's conduction edge less the Fermi level.", "hole_barrier_eV": "The Fermi level less the substrate's valence edge.", "work_of_separation_J_per_m2": "The energy to part the interface into two relaxed slabs, with the film still strained.", "shortest_distance_across_A": "The shortest distance between an atom of the substrate and one of the film.", "interface_dipole_eV": "How far joining raises the film's levels against the substrate's, from where a common vacuum level puts them."}, "search": ["the learned potential PET-MAD, with D3's dispersion, relaxed 64 placings of 4 pairs of endings, and has a work of separation of 3.19 J/m² for this one", "LiTa₃O₈ ends, before relaxing and in one cell of its face, in O, O at 1.3 Å, LiTaO at 1.8 Å, O at 2.1 Å (the cut goes through a plane of O₂, and leaves it partly filled, with O)", "Ti₂AlN ends, before relaxing and in one cell of its face, in Ti, N at 1.2 Å, Ti at 2.3 Å"], "other_endings": [], "bonding": "shortest distance across 1.90 Å (Ti–O, the film's atom first); contacts within 1.17 times their covalent radii and 0.7 Å of both atoms' shortest: Ti–O 18.8 per nm² at 1.90–2.55 Å, Ti–Ta 4.0 per nm² at 2.60–2.87 Å, Ti–Li 1.3 per nm² at 3.01 Å", "structure": {"cell_A": [[5.027, 0.0, 0.0], [-0.126, 14.842, 0.0], [0.0, 0.0, 48.0]], "symbols": "O O Ta Li O O O O Ta Ta O O O O Ta Ta O O O O Li Ta O O O O Ta Li O O O O Ta Ta O O O O Ta Ta O O O O Li Ta O O O O Ta Li O O O O Ta Ta O O O O Ta Ta O O O O Li Ta O O O O Ta Li O O O O Ta Ta O O O O Ta Ta O O O O Li Ta O O O O Ta Li O O O O Ta Ta O O O O Ta Ta O O O O Li Ta O O O O Ta Li O O O O Ta Ta O O O O Ta Ta O O O O Li Ta O O Al Ti N Ti Al Ti N Ti Al Ti N Ti Al Ti N Ti Al Ti N Ti Al Ti N Ti Al Ti N Ti Al Ti N Ti Al Ti N Ti Al Ti N Ti Al Ti N Ti Al Ti N Ti Al Ti N Ti Al Ti N Ti Al Ti N Ti Al Ti N Ti Al Ti N Ti Al Ti N Ti Al Ti N Ti Al Ti N Ti", "substrate_atoms": 144, "positions_from_the_learned_potential_A": [[1.55, 0.21, 6.61], [4.38, 1.63, 7.95], [0.99, 0.64, 8.17], [0.86, 4.19, 8.85], [1.82, 2.46, 8.6], [-0.05, 6.38, 8.69], [2.62, 0.1, 9.38], [4.01, 4.07, 9.39], [3.46, 2.24, 9.49], [3.55, 5.95, 9.84], [0.06, 1.33, 10.46], [1.81, 5.09, 10.41], [2.62, 2.25, 11.29], [4.39, 6.09, 11.49], [1.05, 1.49, 12.09], [1.06, 5.08, 12.21], [0.29, 3.4, 12.28], [1.88, 7.15, 12.31], [4.47, 0.89, 13.09], [2.64, 4.85, 13.16], [3.58, 3.03, 13.42], [3.54, 6.64, 13.45], [0.13, 5.74, 13.89], [1.83, 1.99, 13.98], [2.82, 6.89, 15.16], [4.52, 3.14, 15.26], [1.11, 2.25, 15.69], [1.07, 5.86, 15.72], [2.01, 4.03, 15.98], [0.24, 0.57, 16.05], [2.78, 1.71, 16.79], [4.34, 5.51, 16.85], [3.63, 3.79, 16.95], [3.58, 7.39, 16.97], [0.27, 2.82, 17.69], [1.96, 6.61, 17.75], [2.75, 3.77, 18.66], [4.51, 0.14, 18.72], [1.13, 2.99, 19.44], [1.09, 6.59, 19.47], [0.37, 4.86, 19.56], [1.99, 1.24, 19.62], [4.53, 2.38, 20.36], [2.7, 6.34, 20.43], [3.64, 4.52, 20.69], [3.66, 0.71, 20.72], [0.19, 7.23, 21.16], [1.89, 3.48, 21.25], [2.94, 0.96, 22.43], [4.58, 4.63, 22.53], [1.18, 3.74, 22.96], [1.13, 7.35, 23.0], [2.07, 5.52, 23.25], [0.3, 2.06, 23.32], [2.82, 3.2, 24.09], [4.43, 6.99, 24.08], [3.7, 5.3, 24.16], [3.71, 1.45, 24.17], [0.29, 4.28, 24.97], [2.13, 0.68, 25.1], [2.75, 5.32, 25.9], [4.61, 1.7, 25.98], [1.14, 4.62, 26.67], [1.18, 0.8, 26.71], [0.34, 6.42, 26.62], [1.91, 2.85, 27.0], [4.44, 4.3, 27.7], [2.82, 0.63, 27.83], [3.66, 6.18, 27.31], [3.78, 2.46, 27.9], [0.36, 1.16, 28.6], [1.69, 5.1, 28.67], [1.49, 7.63, 6.61], [4.32, 9.05, 7.95], [0.92, 8.06, 8.17], [0.8, 11.61, 8.85], [1.76, 9.89, 8.6], [-0.11, 13.8, 8.69], [2.56, 7.52, 9.38], [3.95, 11.49, 9.39], [3.4, 9.66, 9.49], [3.48, 13.38, 9.84], [-0.01, 8.75, 10.46], [1.75, 12.51, 10.41], [2.56, 9.67, 11.29], [4.33, 13.51, 11.49], [0.98, 8.92, 12.09], [0.99, 12.5, 12.21], [0.23, 10.82, 12.28], [1.82, 14.57, 12.31], [4.41, 8.32, 13.09], [2.58, 12.28, 13.16], [3.52, 10.45, 13.42], [3.47, 14.06, 13.45], [0.06, 13.17, 13.89], [1.77, 9.41, 13.98], [2.75, 14.32, 15.16], [4.46, 10.56, 15.26], [1.05, 9.67, 15.69], [1.0, 13.28, 15.72], [1.94, 11.45, 15.98], [0.18, 7.99, 16.05], [2.72, 9.14, 16.79], [4.28, 12.93, 16.85], [3.56, 11.21, 16.95], [3.52, 14.81, 16.97], [0.21, 10.24, 17.69], [1.89, 14.03, 17.75], [2.69, 11.19, 18.66], [4.44, 7.56, 18.72], [1.07, 10.41, 19.44], [1.02, 14.01, 19.47], [0.3, 12.29, 19.56], [1.93, 8.66, 19.62], [4.47, 9.8, 20.36], [2.64, 13.76, 20.43], [3.58, 11.94, 20.69], [3.6, 8.13, 20.72], [0.13, 14.65, 21.16], [1.83, 10.9, 21.25], [2.88, 8.38, 22.43], [4.52, 12.05, 22.53], [1.11, 11.16, 22.96], [1.07, 14.77, 23.0], [2.01, 12.94, 23.25], [0.24, 9.48, 23.32], [2.78, 10.63, 24.07], [4.32, 14.42, 24.19], [3.65, 12.67, 24.25], [3.62, 8.9, 24.14], [0.23, 11.81, 25.11], [2.02, 7.96, 24.88], [2.72, 12.68, 26.01], [4.35, 8.97, 25.97], [1.17, 11.98, 26.98], [1.1, 8.15, 26.51], [0.39, 13.89, 26.93], [1.82, 10.06, 26.58], [4.51, 11.25, 27.75], [2.5, 7.68, 27.79], [3.53, 13.79, 27.32], [3.43, 9.68, 27.78], [0.1, 8.65, 28.24], [1.89, 11.07, 28.75], [1.47, 14.13, 41.39], [2.31, 12.65, 39.15], [3.14, 14.14, 37.97], [1.46, 14.14, 36.8], [2.3, 12.65, 34.58], [1.49, 14.13, 32.35], [3.16, 14.16, 31.15], [2.34, 12.65, 30.04], [1.49, 11.17, 41.39], [2.34, 9.68, 39.15], [3.16, 11.17, 37.97], [1.48, 11.17, 36.8], [2.33, 9.69, 34.58], [1.48, 11.18, 32.37], [3.22, 11.21, 31.22], [2.39, 9.77, 30.2], [3.99, 12.65, 41.39], [4.84, 11.17, 39.15], [0.64, 12.65, 37.97], [3.98, 12.65, 36.8], [4.83, 11.17, 34.58], [4.02, 12.67, 32.33], [0.67, 12.67, 31.17], [4.92, 11.25, 29.85], [1.52, 8.2, 41.39], [2.36, 6.72, 39.15], [3.19, 8.2, 37.97], [1.51, 8.2, 36.8], [2.35, 6.72, 34.58], [1.5, 8.17, 32.33], [3.17, 8.19, 31.21], [2.37, 6.7, 29.84], [4.02, 9.68, 41.39], [4.86, 8.2, 39.15], [0.66, 9.68, 37.97], [4.01, 9.69, 36.8], [4.85, 8.2, 34.58], [4.03, 9.69, 32.39], [0.63, 9.7, 31.18], [4.81, 8.24, 30.04], [1.54, 5.23, 41.39], [2.39, 3.75, 39.15], [3.21, 5.23, 37.97], [1.53, 5.23, 36.8], [2.38, 3.75, 34.58], [1.52, 5.25, 32.3], [3.21, 5.23, 31.1], [2.38, 3.73, 30.07], [4.04, 6.71, 41.39], [4.89, 5.23, 39.15], [0.69, 6.72, 37.97], [4.03, 6.72, 36.8], [4.88, 5.23, 34.58], [4.03, 6.68, 32.29], [0.69, 6.68, 31.06], [4.93, 5.08, 29.81], [1.57, 2.26, 41.39], [2.41, 0.78, 39.15], [3.24, 2.26, 37.97], [1.56, 2.26, 36.8], [2.4, 0.78, 34.58], [1.54, 2.26, 32.4], [3.2, 2.24, 31.32], [2.37, 0.8, 29.91], [4.07, 3.74, 41.39], [4.91, 2.26, 39.15], [0.71, 3.75, 37.97], [4.06, 3.75, 36.8], [4.9, 2.26, 34.58], [4.04, 3.79, 32.38], [0.69, 3.75, 31.21], [4.85, 2.2, 30.23], [4.1, 0.78, 41.39], [4.81, 14.14, 39.15], [0.74, 0.78, 37.97], [4.08, 0.78, 36.8], [4.8, 14.14, 34.58], [4.06, 0.74, 32.39], [0.75, 0.73, 31.26], [4.87, 14.17, 29.95]], "relaxed_positions_A": [[1.55, 0.21, 6.61], [4.38, 1.63, 7.95], [0.99, 0.64, 8.17], [0.86, 4.19, 8.85], [1.82, 2.46, 8.6], [-0.05, 6.38, 8.69], [2.62, 0.1, 9.38], [4.01, 4.07, 9.39], [3.46, 2.24, 9.49], [3.55, 5.95, 9.84], [0.06, 1.33, 10.46], [1.81, 5.09, 10.41], [2.62, 2.25, 11.29], [4.39, 6.09, 11.49], [1.05, 1.49, 12.09], [1.06, 5.08, 12.21], [0.29, 3.4, 12.28], [1.88, 7.15, 12.31], [4.47, 0.89, 13.09], [2.64, 4.85, 13.16], [3.58, 3.03, 13.42], [3.54, 6.64, 13.45], [0.13, 5.74, 13.89], [1.83, 1.99, 13.98], [2.82, 6.89, 15.16], [4.52, 3.14, 15.26], [1.11, 2.25, 15.69], [1.07, 5.86, 15.72], [2.01, 4.03, 15.98], [0.24, 0.57, 16.05], [2.78, 1.71, 16.79], [4.34, 5.51, 16.85], [3.63, 3.79, 16.95], [3.58, 7.39, 16.97], [0.27, 2.82, 17.69], [1.96, 6.61, 17.75], [2.75, 3.77, 18.66], [4.51, 0.14, 18.72], [1.13, 2.99, 19.44], [1.09, 6.59, 19.47], [0.37, 4.86, 19.56], [1.99, 1.24, 19.62], [4.53, 2.38, 20.36], [2.7, 6.34, 20.43], [3.64, 4.52, 20.69], [3.66, 0.71, 20.72], [0.19, 7.23, 21.16], [1.89, 3.48, 21.25], [2.94, 0.96, 22.43], [4.58, 4.63, 22.53], [1.18, 3.74, 22.96], [1.13, 7.35, 23.0], [2.07, 5.52, 23.25], [0.3, 2.06, 23.32], [2.83, 3.2, 24.07], [4.42, 7.0, 24.08], [3.69, 5.3, 24.2], [3.71, 1.46, 24.23], [0.31, 4.31, 24.97], [2.14, 0.7, 25.13], [2.76, 5.32, 25.91], [4.59, 1.67, 25.97], [1.13, 4.6, 26.73], [1.17, 0.79, 26.76], [0.33, 6.42, 26.66], [1.91, 2.83, 26.97], [4.47, 4.2, 27.64], [2.81, 0.57, 27.88], [3.65, 6.14, 27.36], [3.74, 2.4, 27.97], [0.37, 1.19, 28.62], [1.73, 5.16, 28.7], [1.49, 7.63, 6.61], [4.32, 9.05, 7.95], [0.92, 8.06, 8.17], [0.8, 11.61, 8.85], [1.76, 9.89, 8.6], [-0.11, 13.8, 8.69], [2.56, 7.52, 9.38], [3.95, 11.49, 9.39], [3.4, 9.66, 9.49], [3.48, 13.38, 9.84], [-0.01, 8.75, 10.46], [1.75, 12.51, 10.41], [2.56, 9.67, 11.29], [4.33, 13.51, 11.49], [0.98, 8.92, 12.09], [0.99, 12.5, 12.21], [0.23, 10.82, 12.28], [1.82, 14.57, 12.31], [4.41, 8.32, 13.09], [2.58, 12.28, 13.16], [3.52, 10.45, 13.42], [3.47, 14.06, 13.45], [0.06, 13.17, 13.89], [1.77, 9.41, 13.98], [2.75, 14.32, 15.16], [4.46, 10.56, 15.26], [1.05, 9.67, 15.69], [1.0, 13.28, 15.72], [1.94, 11.45, 15.98], [0.18, 7.99, 16.05], [2.72, 9.14, 16.79], [4.28, 12.93, 16.85], [3.56, 11.21, 16.95], [3.52, 14.81, 16.97], [0.21, 10.24, 17.69], [1.89, 14.03, 17.75], [2.69, 11.19, 18.66], [4.44, 7.56, 18.72], [1.07, 10.41, 19.44], [1.02, 14.01, 19.47], [0.3, 12.29, 19.56], [1.93, 8.66, 19.62], [4.47, 9.8, 20.36], [2.64, 13.76, 20.43], [3.58, 11.94, 20.69], [3.6, 8.13, 20.72], [0.13, 14.65, 21.16], [1.83, 10.9, 21.25], [2.88, 8.38, 22.43], [4.52, 12.05, 22.53], [1.11, 11.16, 22.96], [1.07, 14.77, 23.0], [2.01, 12.94, 23.25], [0.24, 9.48, 23.32], [2.78, 10.64, 24.05], [4.32, 14.41, 24.15], [3.64, 12.67, 24.26], [3.62, 8.89, 24.19], [0.25, 11.78, 25.06], [2.01, 7.99, 24.88], [2.77, 12.68, 26.02], [4.38, 9.04, 25.95], [1.17, 11.94, 26.92], [1.09, 8.13, 26.54], [0.43, 13.87, 26.89], [1.84, 10.05, 26.6], [4.56, 11.31, 27.78], [2.55, 7.71, 27.72], [3.61, 13.71, 27.42], [3.45, 9.7, 27.82], [0.09, 8.66, 28.24], [2.02, 11.19, 28.72], [1.5, 14.23, 41.5], [2.35, 12.75, 39.26], [3.17, 14.23, 38.08], [1.49, 14.23, 36.9], [2.34, 12.75, 34.68], [1.52, 14.21, 32.44], [3.19, 14.25, 31.23], [2.37, 12.72, 30.11], [1.53, 11.26, 41.5], [2.37, 9.78, 39.26], [3.2, 11.26, 38.08], [1.52, 11.26, 36.9], [2.36, 9.78, 34.68], [1.51, 11.27, 32.45], [3.25, 11.29, 31.27], [2.42, 9.83, 30.24], [4.03, 12.74, 41.5], [4.87, 11.26, 39.26], [0.67, 12.75, 38.08], [4.02, 12.75, 36.9], [4.86, 11.26, 34.68], [4.05, 12.74, 32.43], [0.69, 12.75, 31.25], [4.92, 11.35, 29.93], [1.55, 8.29, 41.5], [2.4, 6.81, 39.26], [3.22, 8.29, 38.08], [1.54, 8.29, 36.9], [2.39, 6.81, 34.68], [1.54, 8.26, 32.4], [3.23, 8.28, 31.28], [2.42, 6.81, 29.9], [4.05, 9.77, 41.5], [4.9, 8.29, 39.26], [0.7, 9.78, 38.08], [4.04, 9.78, 36.9], [4.89, 8.29, 34.68], [4.07, 9.79, 32.45], [0.66, 9.79, 31.23], [4.85, 8.32, 30.09], [1.58, 5.32, 41.5], [2.42, 3.84, 39.26], [3.25, 5.32, 38.08], [1.57, 5.33, 36.9], [2.41, 3.84, 34.68], [1.59, 5.34, 32.35], [3.26, 5.33, 31.15], [2.44, 3.79, 30.12], [4.08, 6.81, 41.5], [4.92, 5.32, 39.26], [0.72, 6.81, 38.08], [4.07, 6.81, 36.9], [4.91, 5.33, 34.68], [4.09, 6.78, 32.37], [0.73, 6.78, 31.13], [4.98, 5.21, 29.94], [1.6, 2.35, 41.5], [2.45, 0.87, 39.26], [3.27, 2.36, 38.08], [1.59, 2.36, 36.9], [2.44, 0.87, 34.68], [1.59, 2.35, 32.48], [3.26, 2.33, 31.37], [2.4, 0.87, 30.0], [4.1, 3.84, 41.5], [4.95, 2.36, 39.26], [0.75, 3.84, 38.08], [4.09, 3.84, 36.9], [4.94, 2.36, 34.68], [4.1, 3.87, 32.45], [0.74, 3.84, 31.26], [4.92, 2.28, 30.29], [4.13, 0.87, 41.5], [4.85, 14.23, 39.26], [0.77, 0.87, 38.08], [4.12, 0.87, 36.9], [4.84, 14.23, 34.68], [4.11, 0.84, 32.48], [0.8, 0.82, 31.35], [4.87, 14.26, 30.1]], "largest_force_eV_per_A": 0.053}, "notes_on_the_results": {"warnings": ["LiTa₃O₈'s bare levels, and so the dipole, are those of its partly filled plane, and may be far from a real surface's. So may the line-up, where the crystals hardly bond.", "The joined cell has rearranged, moving an atom of O in LiTa₃O₈ by 3.2 Å, and another search could end elsewhere."]}, "run_times": ["structure search with the learned potential PET-MAD and D3 (224 atoms): 545 s on 16 vCPUs (Intel Xeon).", "r²SCAN+rVV10 potentials and edges of a bulk crystal in our DFT code (24 atoms): 10 s on 16 vCPUs (AMD EPYC).", "HSE06 band edges of a bulk crystal in our DFT code (24 atoms): 12 s on 60 vCPUs (AMD EPYC).", "r²SCAN+rVV10 relaxation of a slab in our DFT code, 4 runs (80 to 224 atoms): 83 to 2,466 s each on 16 vCPUs (AMD EPYC, Intel Xeon).", "r²SCAN+rVV10 single point of a slab in our DFT code, 3 runs (80 to 224 atoms): 49 to 435 s each on 16 vCPUs (AMD EPYC, Intel Xeon)."]}